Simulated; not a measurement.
{"formula": "MgNi5P3", "space_group": "Cmcm", "property": "plasma frequency and Fermi velocity", "method": {"name": "r²SCAN", "program": "The DFT code and BoltzTraP2 26.3.1", "known_error": "In our tests on 28 metals, its plasma frequencies missed the measured ones by 13% in the median and were mostly too high, most of all in the magnets Fe and FeSn, at 1.7 and 2.6 times the measured."}, "notes": ["BoltzTraP2 interpolated the bands from 1120 irreducible k-points. The sums over the Fermi surface are at 300 K, without spin–orbit coupling. The plasma frequency is Drude's, unscreened. All electrons are taken to have one mean free path λ, which isn't calculated. Correlations that make electrons heavier are left out."], "structure": {"cell": {"a": 3.427, "b": 11.628, "c": 11.453}, "sites": [["Mg", "4c", 0, 0.1294, 0.25], ["Ni", "4a", 0, 0, 0], ["Ni", "8f", 0, 0.2007, 0.5745], ["Ni", "8f", 0, 0.4562, 0.1461], ["P", "4c", 0, 0.8783, 0.25], ["P", "8f", 0, 0.3801, 0.5422]], "relaxed_in": "r²SCAN", "starting_structure": "a guess, made by putting other elements into another crystal's structure, and relaxing or resizing it with learned potentials"}, "values": {"plasma_frequency_eV": 2.54, "rms_fermi_velocity_1e5_m_per_s": 2.75, "resistivity_times_mean_free_path_1e-16_ohm_m2": 23.1, "lowest_plasma_frequency_eV": 2.07, "highest_plasma_frequency_eV": 2.75, "resistivity_times_mean_free_path_along_best_axis_1e-16_ohm_m2": 19.6, "resistivity_times_mean_free_path_along_worst_axis_1e-16_ohm_m2": 32.6}, "ground_state": {"method": "r²SCAN", "program": "dft", "energy_above_hull_meV_per_atom": 61, "magnetic_order": "none"}, "notes_on_the_results": {"notes": ["The plasma frequency is 2.75 eV along b, 2.74 along a and 2.07 along c, with a root mean square of 2.54. On their own k-mesh, these sums have 0.41 states per eV and atom at the Fermi level.", "The resistivity times λ is 19.6 × 10⁻¹⁶ Ω m² along b, 20.7 along a and 32.6 along c, with a harmonic mean of 23.1."]}, "run_times": {"this_property": ["r²SCAN single point with band energies, 8 runs (18 atoms, 192 k-points): from 14 s (bands at 68 k-points) to 54 s (bands at 320 k-points) on 16 vCPUs, summing to 4.3 min.", "BoltzTraP2, band interpolation and Boltzmann transport, 4 runs (18 atoms, 8 bands): from 3 s (68 irreducible k-points) to 9 s (1,120 irreducible k-points) on 4 vCPUs (AMD EPYC), summing to 20 s.", "Together these used 71 vCPU-minutes."]}}